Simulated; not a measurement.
{"material": "amorphous Mg₅₉Si₄₁ oxide", "family": "silicate, aluminate and oxynitride glasses", "design": {"Al": 0, "Mg": 59, "Sr": 0, "La": 0, "Y": 0, "Sc": 0, "Ta": 0, "Ti": 0, "nitrogen": 0}, "nominal_atomic_percent": {"Mg": 24.48, "Si": 17.01, "O": 58.51}, "method": "One small cell of this glass, which a learned potential quenched from the melt. r²SCAN in the DFT code relaxed the atoms without spin, in a cell whose volume the potential had set, and HSE06 was run on the result. A gap lies between a cell's highest filled and lowest empty levels at Γ, so tail and defect states count. The formation energy is from the elements' crystals and O₂ and N₂ molecules, with no correction. The quench is many orders of magnitude faster than any real melt's, and the glass has no hydrogen or pores, so a deposited film may be denser or lighter. This composition may crystallise or unmix when it is really melted.", "check_against_measurements": "None of these values has been checked against measurements.", "atoms_in_the_cell": {"Mg": 20, "O": 48, "Si": 14}, "shows_crystalline_order": false, "formation_energy_ev_per_atom": -2.918, "r2scan_gap_ev": 4.336, "hse06_gap_ev": 5.44, "relaxation": {"converged": true, "steps": 11, "energy_change_ev": -0.108, "largest_force_left_ev_per_angstrom": 0.018}, "structure_from_the_learned_potential": {"cubic_cell_side_angstrom": 10.01, "positions_angstrom": {"Mg": [[2.931, 5.971, 0.759], [7.455, 0.718, 3.027], [5.847, 5.284, 4.971], [3.365, 2.194, 7.53], [4.942, 8.723, 0.35], [6.497, 2.675, 6.818], [7.111, 6.766, 8.191], [3.172, 2.444, 4.628], [0.506, 1.304, 2.463], [7.852, 9.011, 0.479], [1.55, 9.353, 4.627], [0.78, 4.829, 2.405], [4.703, 8.447, 3.592], [8.353, 7.3, 5.354], [9.304, 5.295, 9.55], [2.75, 1.01, 9.989], [0.435, 1.997, 5.457], [8.611, 1.844, 8.804], [4.154, 7.585, 6.405], [6.86, 9.651, 7.624]], "O": [[2.031, 3.145, 6.333], [9.555, 3.831, 5.223], [8.332, 3.161, 7.353], [3.172, 7.919, 0.659], [0.658, 0.347, 6.418], [6.912, 6.764, 4.084], [6.216, 5.424, 1.848], [8.811, 2.044, 3.561], [5.303, 6.18, 7.254], [5.434, 8.984, 6.193], [4.613, 0.703, 0.31], [1.662, 0.116, 1.243], [8.897, 9.894, 8.98], [4.075, 4.2, 4.434], [4.627, 5.248, 9.719], [2.884, 5.33, 7.737], [1.18, 5.097, 0.362], [4.883, 3.562, 7.606], [2.737, 0.411, 8.148], [7.255, 5.115, 9.433], [0.943, 8.403, 8.123], [5.795, 7.992, 2.002], [8.331, 8.344, 6.992], [8.92, 7.219, 9.221], [2.807, 8.749, 3.18], [5.709, 0.158, 3.842], [8.294, 7.273, 1.917], [0.802, 7.696, 1.777], [9.796, 7.992, 4.21], [1.28, 2.967, 1.759], [6.974, 0.966, 6.049], [4.252, 6.728, 4.589], [1.64, 1.313, 4.087], [2.579, 8.641, 6.145], [2.582, 5.603, 2.695], [6.597, 1.512, 8.659], [1.945, 5.562, 5.272], [7.081, 0.795, 1.109], [5.852, 3.104, 0.657], [0.337, 4.975, 7.371], [7.002, 3.716, 4.708], [6.394, 8.42, 9.146], [9.697, 3.176, 9.656], [2.409, 2.826, 9.336], [8.918, 4.67, 2.868], [4.388, 1.49, 5.828], [9.061, 9.665, 2.32], [7.984, 5.707, 6.499]], "Si": [[6.812, 6.811, 2.474], [5.994, 1.536, 0.171], [3.196, 5.542, 4.176], [5.569, 0.42, 5.447], [8.438, 3.595, 3.95], [6.08, 4.678, 0.41], [1.189, 3.425, 0.195], [8.944, 4.442, 6.637], [9.509, 8.147, 2.64], [4.473, 5.039, 8.05], [1.769, 9.513, 7.249], [1.803, 4.729, 6.666], [2.151, 8.657, 1.702], [9.346, 8.472, 8.282]]}}, "structure_relaxed_by_dft": {"cubic_cell_side_angstrom": 10.01, "positions_angstrom": {"Mg": [[2.848, 6.025, 0.744], [7.475, 0.751, 3.011], [5.8, 5.1, 4.357], [3.395, 2.193, 7.517], [4.941, 8.743, 0.329], [6.454, 2.684, 6.843], [7.105, 6.788, 8.247], [3.21, 2.375, 4.579], [0.534, 1.312, 2.458], [7.874, 9.07, 0.483], [1.534, 9.321, 4.641], [0.769, 4.826, 2.392], [4.686, 8.476, 3.593], [8.343, 7.277, 5.378], [9.276, 5.292, 9.563], [2.748, 1.011, 9.97], [0.476, 1.956, 5.463], [8.58, 1.858, 8.839], [4.213, 7.555, 6.379], [6.901, 9.663, 7.656]], "O": [[2.085, 3.119, 6.305], [9.556, 3.776, 5.241], [8.284, 3.178, 7.392], [3.162, 7.955, 0.645], [0.706, 0.299, 6.395], [6.917, 6.772, 4.067], [6.151, 5.43, 1.98], [8.873, 2.029, 3.534], [5.265, 6.293, 7.474], [5.452, 8.999, 6.191], [4.604, 0.722, 0.356], [1.648, 0.129, 1.223], [8.887, 9.893, 8.96], [4.012, 4.155, 4.269], [4.559, 5.23, 9.815], [2.88, 5.326, 7.739], [1.151, 5.097, 0.349], [4.879, 3.606, 7.653], [2.789, 0.394, 8.127], [7.21, 5.168, 9.56], [0.966, 8.413, 8.155], [5.775, 8.023, 2.001], [8.346, 8.346, 6.997], [8.938, 7.21, 9.204], [2.798, 8.766, 3.17], [5.747, 0.17, 3.854], [8.273, 7.303, 1.881], [0.805, 7.708, 1.777], [9.77, 7.989, 4.199], [1.286, 2.983, 1.754], [7.02, 0.971, 6.084], [4.266, 6.672, 4.543], [1.658, 1.277, 4.078], [2.606, 8.596, 6.146], [2.519, 5.664, 2.684], [6.556, 1.533, 8.688], [1.944, 5.532, 5.275], [7.098, 0.833, 1.108], [5.83, 3.113, 0.738], [0.357, 4.886, 7.386], [7.015, 3.649, 4.612], [6.431, 8.465, 9.186], [9.658, 3.19, 9.703], [2.354, 2.81, 9.309], [8.94, 4.662, 2.878], [4.473, 1.53, 5.831], [9.068, 9.669, 2.288], [8.036, 5.707, 6.547]], "Si": [[6.807, 6.879, 2.469], [5.978, 1.556, 0.205], [3.154, 5.533, 4.15], [5.634, 0.428, 5.457], [8.481, 3.558, 3.937], [6.024, 4.693, 0.504], [1.165, 3.428, 0.194], [8.954, 4.412, 6.647], [9.502, 8.153, 2.626], [4.455, 5.072, 8.12], [1.807, 9.482, 7.247], [1.818, 4.687, 6.669], [2.145, 8.682, 1.693], [9.366, 8.469, 8.277]]}}, "run_times": ["a learned potential's quench at 7 K/ps in LAMMPS, 4 melts to a run, 4 runs (400 atoms): 3,499 to 4,893 s each on 4 vCPUs (AMD EPYC).", "a learned potential's quench of 6 small cells in LAMMPS (82 atoms): 333 s on 4 vCPUs (AMD EPYC).", "r²SCAN relaxation, 6 runs (82 atoms): 9 to 29 s each on 16 vCPUs (AMD EPYC, Intel Xeon).", "r²SCAN single point, 6 runs (82 atoms): 4 to 10 s each on 16 vCPUs (AMD EPYC, Intel Xeon).", "HSE06 single point, 6 runs (82 atoms): 12 to 24 s each on 16 vCPUs (AMD EPYC, Intel Xeon)."]}